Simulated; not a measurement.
{"series": "N at the Σ5 (310)[001] symmetric tilt boundary of bcc metals", "what_changes": "the host", "about": "These values are gathered from the members' own records, and the series may have further members that aren't given here. A pair of members is compared in the methods that have both. The methods disagree on it if two put it in opposite orders, each by more than any stated margin, and it's otherwise too close to tell if one is within that margin. Signs are counted likewise. A percentage is null where the mean size is within the margin. Agreement between methods doesn't show that they're right.", "quantities": [{"quantity": "segregation energy, in eV: the guest's lowest form at the boundary less its lowest in the bulk, so negative where it's bound", "methods_and_checks": ["r²SCAN relaxations, from a learned potential's search, with the other methods as single points on those structures, scaled to their own lattices. They're at 0 K, with one guest in a small periodic cell. In our tests on 14 cases in metals, twice the area moved the lowest segregation energy by 0.04 eV on average (6% of the mean size, and at most 0.20 eV), and the change in the work of separation by 0.05 eV on average (5% of the mean size, and at most 0.39 eV). Harder searches on other potentials found a form over 0.05 eV lower, in the bulk or at the boundary, in none of 40 random cases, and on the faces in 1 of 40. This sort missed its lab check, of segregation energies in metals. Differences between guests' enthalpies in one metal were off by 0.43 eV, or 139% of their measured size. The median of three of our higher-energy boundaries stood for a polycrystal. Ours is the lowest site's energy at 0 K, while a measurement is made hot, and averages over many sites."], "members": [{"member": "Mo", "r²SCAN": -1.88, "PBEsol": -1.9, "RPBE": -1.7}, {"member": "W", "r²SCAN": -2.39, "PBEsol": -2.38, "RPBE": -2.27}], "agreement": {"margin": 0.05, "all methods": {"on_each_member's_sign": {"agree": 2, "disagree": 0}, "on_each_pair's_order": {"agree": 1, "disagree": 0}}, "PBEsol against r²SCAN": {"on_each_member's_sign": {"agree": 2, "disagree": 0}, "on_each_pair's_order": {"agree": 1, "disagree": 0}, "mean_difference": -0.005, "mean_absolute_difference_as_percent_of_the_mean_size": 0.7, "mean_absolute_difference_in_changes_between_members_as_percent_of_their_mean_size": 5.9}, "RPBE against r²SCAN": {"on_each_member's_sign": {"agree": 2, "disagree": 0}, "on_each_pair's_order": {"agree": 1, "disagree": 0}, "mean_difference": 0.15, "mean_absolute_difference_as_percent_of_the_mean_size": 7.0, "mean_absolute_difference_in_changes_between_members_as_percent_of_their_mean_size": 11.8}}}, {"quantity": "change in the ideal work of separation, in eV for each guest, when the boundary is parted into two free faces, with the guest in its lowest form on or just under either face", "methods_and_checks": ["r²SCAN relaxations, from a learned potential's search, with the other methods as single points on those structures, scaled to their own lattices. They're at 0 K, with one guest in a small periodic cell. In our tests on 14 cases in metals, twice the area moved the lowest segregation energy by 0.04 eV on average (6% of the mean size, and at most 0.20 eV), and the change in the work of separation by 0.05 eV on average (5% of the mean size, and at most 0.39 eV). Harder searches on other potentials found a form over 0.05 eV lower, in the bulk or at the boundary, in none of 40 random cases, and on the faces in 1 of 40. This sort passed its lab check, of the sign of a guest's effect on cohesion in metals. Most of those measurements are loose, and the size of the change is unchecked."], "members": [{"member": "Mo", "r²SCAN": -0.95, "PBEsol": -0.85, "RPBE": -0.97}, {"member": "W", "r²SCAN": -1.58, "PBEsol": -1.34, "RPBE": -1.6}], "agreement": {"margin": 0.05, "all methods": {"on_each_member's_sign": {"agree": 2, "disagree": 0}, "on_each_pair's_order": {"agree": 1, "disagree": 0}}, "PBEsol against r²SCAN": {"on_each_member's_sign": {"agree": 2, "disagree": 0}, "on_each_pair's_order": {"agree": 1, "disagree": 0}, "mean_difference": 0.17, "mean_absolute_difference_as_percent_of_the_mean_size": 13.4, "mean_absolute_difference_in_changes_between_members_as_percent_of_their_mean_size": 22.2}, "RPBE against r²SCAN": {"on_each_member's_sign": {"agree": 2, "disagree": 0}, "on_each_pair's_order": {"agree": 1, "disagree": 0}, "mean_difference": -0.02, "mean_absolute_difference_as_percent_of_the_mean_size": 1.6, "mean_absolute_difference_in_changes_between_members_as_percent_of_their_mean_size": 0.0}}}]}